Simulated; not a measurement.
{"formula": "YScBr6", "space_group": "C2", "property": "Bader charges", "method": {"name": "r²SCAN+rVV10, with Bader's analysis of the density", "program": "our DFT code", "known_error": "In our tests on over 100 crystals, our DFT code's and VASP's mean charges of an element differed by 0.01 e in the median, and by about 0.3 e at most, in perchlorates, where our DFT code's match a calculation with all the electrons."}, "notes": ["A Bader charge is not an oxidation state: in a salt it's usually smaller, and in an alloy it also counts how the atoms share the space.", "Our own script averages the atoms' charges, and gives any maximum of the density on a bond between two like atoms of a non-metal or metalloid to those atoms.", "The remaining notes are on the crystal's structure and ground state.", "The gap of a halide in r²SCAN+rVV10 is typically 25 to 35% too narrow, by our tests."], "values": {"mean_charges_e": {"Y": 2.09, "Sc": 1.92, "Br": -0.67}, "mean_basin_volumes_Å3": {"Y": 14.6, "Sc": 10.3, "Br": 38.5}}, "structure": {"cell": {"a": 6.873, "b": 11.89, "c": 6.714, "beta": 109.85}, "sites": [["Y", "2a", 0, 0, 0], ["Sc", "2a", 0, 0.3327, 0], ["Br", "4c", 0.23, 0.1739, 0.249], ["Br", "4c", 0.2343, 0.3363, 0.7577], ["Br", "4c", 0.2439, 0.488, 0.2451]], "relaxed_in": "r²SCAN+rVV10", "starting_structure": "a guess, made by putting other elements into another crystal's structure, and relaxing or resizing it with learned potentials"}, "ground_state": {"method": "r²SCAN+rVV10", "program": "our DFT code", "energy_above_hull_meV_per_atom": 4, "magnetic_order": "none"}, "run_times": {"this_property": ["Our DFT code, r²SCAN+rVV10 single point with Bader charges (8 atoms, 180 k-points): 55 s on 4 vCPUs (Intel Xeon)."]}}